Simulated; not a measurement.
{"formula": "Pd(SeO3)2", "space_group": "P2_1/c", "property": "lattice thermal conductivity", "of": {"temperature_K": 300}, "method": {"name": "the phonons' Boltzmann equation with three-phonon, four-phonon and isotope scattering, and wave-like tunnelling between branches, on forces from r²SCAN", "program": "The DFT code, phono3py 4.13 and FourPhonon 1.3, with our own scripts for the force constants", "known_error": "In our test of r²SCAN near 300 K on 44 crystals that are bonded in three dimensions, it lay typically 13% above single crystals' measured values and 50% above polycrystals', and one in ten was off by a factor of 2."}, "notes": ["The conductivity is a mean over directions, for the perfect lattice as it is at 0 K, whether or not that survives to this temperature.", "The force constants were fitted to the forces in 78 randomly displaced supercells, with Born charges found by perturbation theory with r²SCAN.", "The strongest bonds set the cubic forces' share, which says little of a loosely held atom.", "The carriers' medians are weighted by the heat that each mode carries, and that of the free path needn't be the product of the other two. These medians follow whichever modes still carry the heat, so more scattering can raise them.", "The carriers' speed along a direction is only its part that way, and the figures that name no direction are of the mean.", "Branches are counted from the lowest at each wavevector.", "The phonons' mesh has 385 wavevectors, and a listed mode's share of the heat is that of all its equivalent wavevectors together. The modes nearest Γ also stand for the longer waves that the mesh misses, so their shares, and those of the lowest frequencies, depend on the mesh.", "Tunnelling between branches is in the conductivity, and is left out of the shares of the heat and of the medians.", "The crystal is taken as perfectly ordered, and any mixing of its elements on one kind of site, as in a solid solution, would usually lower the conductivity, and greatly if their masses differ widely.", "An element's sites are numbered in the order in which the structure lists them.", "Wavevectors q are in the reciprocal axes of the conventional cell.", "The remaining notes are on the crystal's structure and ground state.", "In our tests on compounds of Rh, Ir, Pd, Pt or Au with oxygen or a halogen, the gap in r²SCAN was typically 30 to 50% narrower than HSE06's, which may itself be too wide."], "structure": {"cell": {"a": 5.167, "b": 6.817, "c": 8.926, "beta": 124.27}, "sites": [["Pd", "2a", 0, 0, 0], ["Se", "4e", 0.3226, 0.1797, 0.8078], ["O", "4e", 0.1991, 0.0801, 0.2573], ["O", "4e", 0.2847, 0.7319, 0.5816], ["O", "4e", 0.3181, 0.166, 1.0007]], "relaxed_in": "r²SCAN", "starting_structure": "a guess, made by putting other elements into another crystal's structure, and relaxing or resizing it with learned potentials"}, "values": {"conductivity_W_per_m_K": 12, "conductivity_by_axis_W_per_m_K": {"a": 18, "b": 8.1, "c": 13}, "principal_conductivities_W_per_m_K": [8.1, 11, 18], "isotopically_pure_conductivity_W_per_m_K": 12, "conductivity_in_100_nm_grains_W_per_m_K": 6.7, "conductivity_by_axis_within_one_100_nm_grain_W_per_m_K": {"a": 10, "b": 4.4, "c": 6.9}, "frequency_below_which_heat_is_carried_in_100_nm_grains_cm-1": {"50%": 70, "90%": 190}, "percent_of_heat_by_the_lowest_three_branches_in_100_nm_grains": 57, "lattice_thermal_diffusivity_mm2_per_s": 5.8, "isochoric_heat_capacity_MJ_per_m3_K": 2.1, "heat_carriers": {"median_free_path_nm": 85, "median_speed_km_per_s": 2.7, "median_lifetime_ps": 27, "percent_of_heat_capacity_that_carries_half_the_heat": 1.3}, "heat_carriers_along_the_best_direction": {"median_speed_km_per_s": 2.2, "median_lifetime_ps": 24, "percent_of_heat_capacity_that_carries_half_the_heat": 1.1}, "heat_carriers_along_the_worst_direction": {"median_speed_km_per_s": 1.8, "median_lifetime_ps": 31, "percent_of_heat_capacity_that_carries_half_the_heat": 0.5}, "frequency_below_which_heat_is_carried_cm-1": {"50%": 50, "90%": 132}, "percent_of_heat_by_frequency_cm-1": {"0 to 20": 10, "20 to 40": 26, "40 to 60": 22, "60 to 80": 16, "80 to 100": 8, "100 to 120": 6, "120 to 140": 4, "140 to 160": 2, "160 to 180": 0, "180 to 200": 1, "over 200": 5}, "percent_of_heat_by_branch": {"1": 27, "2": 24, "3": 23, "4": 5, "5": 4, "6": 3, "7 to 54": 14}, "modes_that_carry_the_most_heat": [{"branch": 3, "at": "q = (1/11, 0, 0)", "equivalent_wavevectors": 2, "frequency_cm-1": 35, "speed_km_per_s": 5.0, "lifetime_ps": 88, "percent_of_heat": 2.7}, {"branch": 3, "at": "q = (1/11, 0, −1/5)", "equivalent_wavevectors": 2, "frequency_cm-1": 33, "speed_km_per_s": 4.6, "lifetime_ps": 81, "percent_of_heat": 2.3}, {"branch": 1, "at": "q = (0, 1/7, 1/5)", "equivalent_wavevectors": 4, "frequency_cm-1": 19, "speed_km_per_s": 2.7, "lifetime_ps": 130, "percent_of_heat": 2.0}, {"branch": 3, "at": "q = (1/11, 1/7, 0)", "equivalent_wavevectors": 4, "frequency_cm-1": 45, "speed_km_per_s": 4.4, "lifetime_ps": 45, "percent_of_heat": 1.9}, {"branch": 2, "at": "q = (0, 1/7, 0)", "equivalent_wavevectors": 2, "frequency_cm-1": 21, "speed_km_per_s": 2.9, "lifetime_ps": 170, "percent_of_heat": 1.8}, {"branch": 2, "at": "q = (1/11, 0, 0)", "equivalent_wavevectors": 2, "frequency_cm-1": 21, "speed_km_per_s": 3.4, "lifetime_ps": 110, "percent_of_heat": 1.6}, {"branch": 2, "at": "q = (1/11, 1/7, −1/5)", "equivalent_wavevectors": 4, "frequency_cm-1": 31, "speed_km_per_s": 3.1, "lifetime_ps": 71, "percent_of_heat": 1.5}, {"branch": 2, "at": "q = (1/11, 0, −1/5)", "equivalent_wavevectors": 2, "frequency_cm-1": 20, "speed_km_per_s": 2.8, "lifetime_ps": 150, "percent_of_heat": 1.5}], "heat_capacity_weighted_anharmonic_linewidth_percent_of_frequency": 1.1, "cubic_forces_at_classical_thermal_displacements_percent_of_harmonic": 14, "four_phonon_percent_of_heat_carrying_phonons_scattering": 7, "tunnelling_percent_of_conductivity": 2}, "ground_state": {"method": "r²SCAN", "program": "dft", "energy_above_hull_meV_per_atom": 0, "magnetic_order": "none"}, "notes_on_the_results": {"notes": ["The direction of the lowest principal value lies along b.", "The conductivity would be 8% higher without four-phonon scattering, and 1% lower in the relaxation-time approximation.", "Our own correction for the longest sound waves, which phono3py's mesh samples poorly, gives 13% of the conductivity.", "The grains' walls are taken to scatter every phonon. The conductivity in grains includes 0.25 W/(m K) of tunnelling, which was calculated again with the walls' scattering added to the modes' widths. The values by axis within one grain include tunnelling.", "By the fitted force constants, the lowest optical mode at Γ is 77 cm⁻¹, with 62% of its kinetic energy on Se and 38% on O (18% on O2 and 16% on O1); and the lowest mode of the waves that double the cell, at q = (0, 1/2, 1/2), is 43 cm⁻¹, with 37% of its kinetic energy on Pd, 36% on Se and 27% on O. A mode can be low because its atoms are heavy, so these shares needn't show which atom is held most loosely.", "A separate calculation of its harmonic spectrum, by frozen waves, found no imaginary mode at its own wavevectors."]}, "run_times": {"this_property": ["Drawing of randomly displaced supercells: 2 s on 4 vCPUs (AMD EPYC).", "r²SCAN single point, 82 runs: from 8 s (54 atoms, 2×2×2 k-mesh) to 33 s (90 atoms, 12 k-points) on 16 vCPUs (AMD EPYC), summing to 25 min.", "r²SCAN DFPT permittivity and Born charges with their ground state (18 atoms, 60 k-points, further k-points of its own for the field's response): 35 s on 16 vCPUs (AMD EPYC).", "phono3py and FourPhonon, phonon Boltzmann transport with three-phonon scattering and randomly sampled four-phonon processes, after a fit of force constants to given forces (18 atoms, 385 three-phonon q-points): 5.0 min on 16 vCPUs (AMD EPYC).", "Together these used 8.1 vCPU-hours."]}}